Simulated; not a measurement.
{"formula": "Cr3Se3S", "space_group": "Cm", "property": "phonon spectrum", "method": {"name": "harmonic phonons by finite displacements in r²SCAN", "program": "The DFT code for the forces and phonopy 4.13 for the interpolation, with our own scripts for the force constants and sums", "known_error": "In our tests on crystals that r²SCAN makes magnetic metals, the highest optical frequency at Γ, without any longitudinal shift, was typically 4% from the measured one and at worst 19% (12 crystals), but it gave a stable ferromagnet (hcp Co) a large imaginary mode in two programs."}, "notes": ["The force constants are from frozen waves at 6 distinct wavevectors, on a superlattice that is at least 7 Å across.", "The electrons are smeared by 0.15 eV, which weakens any anomaly that comes from the Fermi surface.", "On a superlattice under 10 Å across the displacements may be off by 5% or more, since it has few of the long waves on which they rest.", "The sums over the modes are given whether or not the crystal survives to each temperature, and leave out anharmonicity, thermal expansion, the electrons' part and the spins' part.", "The k-points can move a metal's low modes far: in our tests a denser mesh raised one by half in one metal, and made a large imaginary one real in another.", "An instability that the Fermi surface causes between the calculated wavevectors could be missed, as could a weak one to a uniform strain.", "The Debye temperature is that of a Debye spectrum with the same mean frequency, and can lie far from the usual one, which rests on the sound waves.", "The dispersion's lines are in the reciprocal axes of the conventional cell, and run from Γ up to the wave that doubles the primitive cell. A point with * is interpolated, which is least sure for the lowest branches, and can make a real mode imaginary. On a superlattice under 10 Å across, a low mode with * can be off by half or more, as one was in our test of HfVGe.", "Wavevectors q are in the reciprocal axes of the conventional cell.", "The remaining notes are on the crystal's structure and ground state.", "Without a U, r²SCAN can turn an insulating sulfide or selenide with moments into a metal, as r²SCAN did GaV₄S₈ in our tests, though most such metals had no gap in HSE06 either.", "r²SCAN can give a metal moments that are too large, or that the real one lacks, and can choose the wrong order.", "r²SCAN's large moments on Cr made several metals' volumes over 5% too large in our tests."], "values": {"has_imaginary_modes": false, "highest_frequency_cm-1": 320, "optical_frequencies_at_gamma_cm-1": [115, 120, 133, 135, 147, 157, 175, 181, 189, 190, 201, 227, 239, 240, 273, 297, 299, 315], "frequencies_at_zone_boundary_cm-1": {"q = (0, 0, 1/2)": [52, 61, 93, 98, 106, 123, 126, 130, 159, 167, 185, 190, 197, 208, 237, 239, 241, 272, 292, 296, 314], "q = (1, 0, 0)": [56, 64, 92, 96, 103, 126, 131, 137, 148, 159, 179, 198, 202, 206, 228, 237, 241, 276, 296, 299, 320], "q = (1, 0, 1/2)": [64, 78, 85, 92, 120, 121, 133, 140, 149, 166, 178, 192, 198, 208, 223, 241, 241, 276, 292, 297, 318], "q = (1/2, 1/2, 0)": [102, 110, 122, 126, 128, 143, 149, 154, 166, 181, 185, 187, 205, 213, 225, 234, 247, 257, 285, 291, 299], "q = (1/2, 1/2, 1/2)": [104, 111, 115, 124, 132, 141, 145, 149, 158, 179, 187, 193, 203, 212, 219, 230, 243, 264, 292, 297, 301]}, "dispersion_cm-1": {"(ζ, 0, 0)": {"ζ = 0": [0, 0, 0, 115, 120, 133, 135, 147, 157, 175, 181, 189, 190, 201, 227, 239, 240, 273, 297, 299, 315], "ζ = 1/4*": [18, 19, 32, 116, 118, 132, 133, 148, 152, 170, 182, 191, 195, 202, 227, 238, 240, 273, 298, 298, 316], "ζ = 1/2*": [35, 38, 61, 111, 119, 126, 131, 143, 149, 165, 182, 194, 198, 207, 225, 238, 240, 274, 297, 298, 318], "ζ = 3/4*": [49, 55, 83, 101, 111, 125, 131, 138, 148, 161, 180, 197, 200, 208, 226, 237, 241, 275, 296, 299, 319], "ζ = 1": [56, 64, 92, 96, 103, 126, 131, 137, 148, 159, 179, 198, 202, 206, 228, 237, 241, 276, 296, 299, 320]}, "(0, ζ, 0)": {"ζ = 0": [0, 0, 0, 115, 120, 133, 135, 147, 157, 175, 181, 189, 190, 201, 227, 239, 240, 273, 297, 299, 315], "ζ = 1/4*": [60, 70, 104, 120, 126, 142, 146, 152, 161, 170, 178, 189, 196, 207, 222, 233, 251, 262, 294, 299, 303], "ζ = 1/2*": [100, 111, 119, 129, 131, 142, 146, 156, 164, 180, 184, 191, 208, 211, 221, 236, 247, 257, 286, 291, 298], "ζ = 3/4*": [73, 94, 96, 118, 125, 134, 147, 148, 163, 181, 183, 194, 198, 205, 219, 234, 249, 261, 292, 297, 307], "ζ = 1": [56, 64, 92, 96, 103, 126, 131, 137, 148, 159, 179, 198, 202, 206, 228, 237, 241, 276, 296, 299, 320]}, "(0, 0, ζ)": {"ζ = 0": [0, 0, 0, 115, 120, 133, 135, 147, 157, 175, 181, 189, 190, 201, 227, 239, 240, 273, 297, 299, 315], "ζ = 1/8*": [18, 19, 36, 111, 118, 132, 132, 149, 156, 171, 181, 191, 194, 201, 228, 239, 240, 273, 297, 298, 315], "ζ = 1/4*": [34, 37, 68, 103, 113, 127, 129, 149, 154, 167, 184, 194, 197, 202, 231, 239, 240, 273, 296, 297, 315], "ζ = 3/8*": [47, 53, 93, 98, 104, 124, 125, 138, 157, 166, 186, 192, 196, 207, 235, 239, 241, 273, 293, 296, 314], "ζ = 1/2": [52, 61, 93, 98, 106, 123, 126, 130, 159, 167, 185, 190, 197, 208, 237, 239, 241, 272, 292, 296, 314]}}, "density_of_states": {"bin_width_cm-1": 20, "percent_of_modes": [0, 0, 1, 3, 5, 9, 10, 11, 8, 11, 9, 8, 6, 4, 10, 5]}, "mean_frequency_cm-1": 186, "mean_frequency_by_element_cm-1": {"Cr": 200, "Se": 150, "S": 251}, "debye_temperature_of_the_mean_frequency_K": 356, "widest_gap_cm-1": 8, "branch_groups": [{"branches": 18, "range_cm-1": [0, 277], "kinetic_energy_percent": {"Se": 50, "Cr": 44}}, {"branches": 3, "range_cm-1": [285, 320], "kinetic_energy_percent": {"S": 63, "Cr": 36}}], "zero_point_energy_meV_per_atom": 34.5, "vibrational_free_energy_meV_per_atom": {"50 K": 34, "100 K": 31, "200 K": 15, "298 K": -12, "600 K": -137, "1000 K": -361}, "vibrational_entropy_J_per_K_mol_atoms": {"50 K": 2.3, "100 K": 9.1, "200 K": 21.7, "298 K": 30.6, "600 K": 47.4, "1000 K": 60.0}, "isochoric_heat_capacity_J_per_K_mol_atoms": {"50 K": 5.5, "100 K": 14.4, "200 K": 21.3, "298 K": 23.2, "600 K": 24.5, "1000 K": 24.8}, "isochoric_specific_heat_at_298_K_J_per_g_K": 0.382, "mean_on_site_force_constant_N_per_m": {"Cr": 135, "Se": 116, "S": 128}, "rms_displacement_along_one_axis_at_298_K_Å": {"Cr": 0.082, "Se": 0.083, "S": 0.085}, "rms_displacement_along_one_axis_at_0_K_Å": {"Cr": 0.044, "Se": 0.041, "S": 0.049}, "rms_displacement_by_axis_at_298_K_Å": {"Cr": {"a": 0.079, "b": 0.083, "c": 0.082}, "Se": {"a": 0.085, "b": 0.08, "c": 0.08}, "S": {"a": 0.082, "b": 0.084, "c": 0.082}}}, "structure": {"cell": {"a": 13.402, "b": 3.64, "c": 6.325, "beta": 118.24}, "sites": [["Cr", "2a", 0, 0, 0], ["Cr", "2a", 0.2598, 0, 0.2529], ["Cr", "2a", 0.5256, 0, 0.4799], ["Se", "2a", 0.3819, 0, 0.0349], ["Se", "2a", 0.629, 0, 0.9499], ["Se", "2a", 0.8968, 0, 0.5365], ["S", "2a", 0.1278, 0, 0.4224]], "relaxed_in": "r²SCAN", "starting_structure": "a guess, made by putting other elements into another crystal's structure, and relaxing or resizing it with learned potentials"}, "ground_state": {"method": "r²SCAN", "program": "dft", "energy_above_hull_meV_per_atom": 3, "magnetic_order": "ferromagnetic"}, "notes_on_the_results": {"notes": ["The zone's boundary is listed only where a wave doubles the cell. The softest mode there has 53% of its kinetic energy on Se and 38% on Cr, and moves the atoms mostly along a.", "The forces are those of its calculated ferromagnetic order at 0 K."]}, "run_times": {"this_property": ["r²SCAN single point, 113 runs (spin-polarised): from 45 s (7 atoms, 768 k-points) to 2.5 min (14 atoms, 384 k-points) on 16 vCPUs, summing to 2.8 h.", "phonopy, phonon spectrum and thermal properties from given force constants (7 atoms): 2 s on 4 vCPUs (AMD EPYC).", "phonopy, phonon density of states from given force constants (7 atoms): 2 s on 4 vCPUs (AMD EPYC).", "phonopy, phonon dispersion from given force constants (7 atoms): 1 s on 4 vCPUs (AMD EPYC).", "Together these used 45 vCPU-hours."]}}